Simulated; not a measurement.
{"property": "segregation of a dopant, solute or vacancy to a planar fault", "host": "HfN", "host_structure": "rock-salt", "fault": "coherent twin boundary through the cations on (1 1 1)", "guest": "Ti on a site of Hf", "series": ["Guests on sites of Hf at the coherent twin boundary through the cations on (1 1 1) in rock-salt HfN"], "definition": "A segregation energy is that of the cell with the guest at a site, less that with it at the reference, 7.9 Å from the fault's middle. A negative one means that the fault binds the guest. The crystal is mirrored across the boundary.", "method": "r²SCAN, with plane waves and PAW, in a fixed periodic cell of 252 sites, in which the faults lie 18 Å apart and the guest 9.6 Å from its images. The learned potential PET-MAD, which knows no charge, relaxed 12 starts, with the guest or its neighbours pushed off each site. r²SCAN relaxed every atom, from each ideal site, keeping each start's symmetry. The plane waves faded out smoothly about a cutoff of 510 eV, with Gaussian smearing of 0.2 eV, and energies are taken to zero width. It was relaxed on 3×3×1 k-points, and its energy is on 8×8×2. The DFT code's search for lower electronic states ran on each final structure, on the coarser mesh, and included magnetic ones. PBEsol and RPBE repeated the main sites as single points on r²SCAN's structures, at 480 and 480 eV. The structures were scaled by 0.995 for PBEsol and 1.011 for RPBE, which brings the pure host to that functional's own volume. There is no spin–orbit coupling, and no vibration or temperature. Neighbours are listed out to 2.76 Å, or to 1.22 times the nearest one's distance if that is more. The guest was also pushed 0.3 Å and relaxed again, at the twin's own site along the normal and both ways in the plane, and at the farthest site along the normal.", "known_errors": "These segregation energies haven't been checked against measurements. Wider or longer cells, or denser k-meshes, moved the energies of ten substitutional solutes in nonmagnetic elemental metals by 0.005 eV (5%) on average, and at most by 0.02. Larger cells weren't tried in compounds. A search with three times the starts and no symmetry changed one of 13 cases drawn at random, none of them an interstitial, by over 0.01 eV. That was Ni in TiN, by 0.06, which can leave its site in several directions. A metal's expansion is an estimate, corrected by the finer mesh's stress and a guessed stiffness, and can differ by 0.05 Å from its relaxed structure's.", "doubts": ["Some of these results are doubtful; see the notes after them."], "segregation_energy_on_the_site_nearest_the_fault's_middle_eV": {"r2SCAN": 0.33, "PBEsol": 0.242, "RPBE": 0.263}, "agreement": "The methods agree on the sign. They span 0.088, or 32% of their mean size.", "lowest_site_near_the_fault": {"height_ang": -2.65, "segregation_energy_eV": {"r2SCAN": 0.11, "PBEsol": 0.095, "RPBE": 0.1}}, "sites": [{"height_ang": 0.0, "segregation_energy_eV": {"r2SCAN": 0.33, "PBEsol": 0.242, "RPBE": 0.263}, "r2SCAN": {"without_the_guest": {"neighbours_ang": "6 N at 2.313", "bader_charge_e": 1.76}, "neighbours_ang": "6 N at 2.303", "move_off_the_site_ang": 0.0, "bader_charge_e": 1.44, "segregation_on_the_coarser_mesh_eV": 0.325}}, {"height_ang": -2.65, "segregation_energy_eV": {"r2SCAN": 0.11, "PBEsol": 0.095, "RPBE": 0.1}, "r2SCAN": {"without_the_guest": {"neighbours_ang": "3 N at 2.235, 3 N at 2.255", "bader_charge_e": 2.11}, "neighbours_ang": "3 N at 2.203, 3 N at 2.273", "move_off_the_site_ang": 0.11, "bader_charge_e": 1.66, "segregation_on_the_coarser_mesh_eV": 0.083}}, {"height_ang": -5.28, "segregation_energy_eV": {"r2SCAN": -0.027}, "r2SCAN": {"without_the_guest": {"neighbours_ang": "3 N at 2.259, 3 N at 2.279", "bader_charge_e": 2.0}, "neighbours_ang": "6 N at 2.261", "move_off_the_site_ang": 0.03, "bader_charge_e": 1.59, "segregation_on_the_coarser_mesh_eV": -0.036}}, {"height_ang": -7.87, "role": "the reference", "stands_at_eV": 0.0, "r2SCAN": {"without_the_guest": {"neighbours_ang": "3 N at 2.257, 3 N at 2.265", "bader_charge_e": 2.03}, "neighbours_ang": "6 N at 2.252", "move_off_the_site_ang": 0.01, "bader_charge_e": 1.62}}], "change_in_the_fault's_energy_for_each_percent_of_those_sites_mJ_per_m2": {"about": "It's an estimate for dilute guests spread at random, with no segregation. One part sums the energies on the 3 atomic planes of Hf nearest the fault, and is uncertain by about 1.5, from the reference alone. The other is from the fault's own stress, as each per cent changes the lattice by −0.047%, taken as alike along all axes.", "r2SCAN": 7.1, "its_parts": {"from_the_sites": 9.9, "from_the_lattice": -2.9}}, "relaxation_volume_at_the_reference_from_the_cell's_pressure_r2SCAN_ang3": -3.3, "clean_fault_r2SCAN": {"energy_mJ_per_m2": -98.4, "expansion_along_the_normal_ang": 0.09, "volume_for_each_site_ang3": 11.64}, "perfect_crystal_r2SCAN": {"space_group": "Fm-3m (225)", "unstrained_cell_to_which_the_indices_refer": {"a_ang": 4.526, "b_ang": 4.526, "c_ang": 4.526, "alpha": 90.0, "beta": 90.0, "gamma": 90.0}, "bulk_modulus_at_fixed_shape_and_sites_GPa": 282}, "structures_r2SCAN": {"about": "The atoms are those nearest the guest, in Å from it, with z along the fault's normal.", "cell_ang": [[9.6, 0.0, 0.0], [-4.8, 8.314, 0.0], [0.0, 0.0, 36.737]], "at_a_height_of_0.0_ang": ["Ti 0.000 0.000 0.000", "N -1.597 -0.922 -1.379", "N -1.597 -0.922 1.379", "N 0.000 1.844 -1.379", "N 0.000 1.844 1.379", "N 1.597 -0.922 -1.379", "N 1.597 -0.922 1.379", "Hf 1.585 2.761 0.000", "Hf -1.599 -2.753 0.000", "Hf 3.184 -0.008 0.000", "Hf 1.599 -2.753 0.000", "Hf -3.184 -0.008 0.000", "Hf -1.585 2.761 0.000", "Hf 1.590 0.918 -2.623", "Hf 1.590 0.918 2.623", "Hf 0.000 -1.836 -2.624", "Hf 0.000 -1.836 2.624", "Hf -1.590 0.918 -2.624", "Hf -1.590 0.918 2.624", "N 0.000 0.000 -3.930", "N 0.000 0.000 3.930", "N 3.194 1.844 -1.383", "N 3.194 1.844 1.383", "N 0.000 -3.688 -1.383", "N 0.000 -3.688 1.383", "N -3.194 1.844 -1.383", "N -3.194 1.844 1.383"], "at_the_reference": ["Ti 0.000 0.000 0.000", "N 1.591 0.919 1.299", "N 0.000 -1.837 1.299", "N -1.591 0.919 1.299", "N -1.595 -0.921 -1.298", "N 0.000 1.841 -1.298", "N 1.595 -0.921 -1.298", "Hf -1.588 -0.917 2.574", "Hf 0.000 1.834 2.574", "Hf 1.588 -0.917 2.574", "Hf 1.586 0.916 -2.583", "Hf 0.000 -1.831 -2.583", "Hf -1.586 0.916 -2.583", "Hf 1.583 2.742 0.006", "Hf -1.583 -2.742 0.006", "Hf 3.167 0.000 0.006", "Hf 1.583 -2.742 0.006", "Hf -3.167 0.000 0.006", "Hf -1.583 2.742 0.006", "N 0.000 0.000 -3.900", "N 3.203 -1.849 1.300", "N 0.000 3.699 1.300", "N -3.203 -1.849 1.300", "N 3.204 1.850 -1.300", "N 0.000 -3.700 -1.300", "N -3.204 1.850 -1.300", "N 0.000 0.000 3.928"]}, "notes_on_the_results": {"doubts": ["The two farthest sites differ by 0.027 eV, or 8% of the largest energy near the fault, so the reference is that uncertain."]}, "run_times": ["r²SCAN relaxation of the perfect crystal, in the DFT code (2 atoms): 21 s on 8 vCPUs (AMD EPYC).", "a search of a boundary's structures on the learned potential PET-MAD (28 atoms): 53 s on 16 vCPUs (AMD EPYC).", "r²SCAN relaxation of a fault, with single points of it and of the perfect crystal, in the DFT code (28 atoms): 845 s on 16 vCPUs (AMD EPYC).", "a search of a guest's sites and forms on the learned potential PET-MAD (252 atoms): 64 s on 16 vCPUs (Intel Xeon).", "r²SCAN runs of the wide cell without a guest, in the DFT code, 2 runs (252 atoms): 167 to 1,404 s each on 16 vCPUs (AMD EPYC).", "r²SCAN relaxation and single point of a guest at one site, in the DFT code, 8 runs (252 atoms): 2,807 to 11,634 s each on 32 vCPUs (AMD EPYC, Intel Xeon).", "PBEsol search for the perfect crystal's volume, in the DFT code (2 atoms): 9 s on 8 vCPUs (AMD EPYC).", "PBEsol single points on r²SCAN's structures, in the DFT code, 3 runs (252 atoms): 57 to 72 s each on one H100.", "RPBE search for the perfect crystal's volume, in the DFT code (2 atoms): 13 s on 8 vCPUs (AMD EPYC).", "RPBE single points on r²SCAN's structures, in the DFT code, 3 runs (252 atoms): 61 to 76 s each on one H100."]}